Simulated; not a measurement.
{"formula": "Sr3InGe3", "space_group": "C2/m", "property": "Bader charges", "method": {"name": "r²SCAN, with Bader's analysis of the density", "program": "our DFT code", "known_error": "In our tests on over 100 crystals, our DFT code's and VASP's mean charges of an element differed by 0.01 e in the median, and by about 0.3 e at most, in perchlorates, where our DFT code's match a calculation with all the electrons."}, "notes": ["Sites are numbered by element in the order of the structure's list, and are given only where an element's atoms differ by 0.05 e or more.", "A Bader charge is not an oxidation state: in a salt it's usually smaller, and in an alloy it also counts how the atoms share the space.", "Our own script averages the atoms' charges, and gives any maximum of the density on a bond between two like atoms of a non-metal or metalloid to those atoms.", "Electrons between the atoms, as in an electride, count as an atom's unless the density has a maximum there."], "structure": {"cell": {"a": 11.882, "b": 4.747, "c": 14.828, "beta": 109.18}, "sites": [["Sr", "4i", 0.0126, 0, 0.3773], ["Sr", "4i", 0.1058, 0, 0.9253], ["Sr", "4i", 0.2276, 0, 0.2228], ["In", "4i", 0.2808, 0, 0.6036], ["Ge", "4i", 0.3561, 0, 0.4446], ["Ge", "4i", 0.4031, 0, 0.9253], ["Ge", "4i", 0.4823, 0, 0.779]], "relaxed_in": "r²SCAN", "starting_structure": "a guess, made by putting other elements into a known structure and scaling its cell"}, "values": {"mean_charges_e": {"Sr": 1.32, "In": -0.14, "Ge": -1.27}, "charges_of_unlike_sites_e": {"Ge1": -1.08, "Ge2": -1.29, "Ge3": -1.44}, "mean_basin_volumes_Å3": {"Sr": 21.5, "In": 27.7, "Ge": 35.1}}, "ground_state": {"method": "r²SCAN", "program": "our DFT code", "energy_above_hull_meV_per_atom": 40, "magnetic_order": "none"}, "run_times": {"this_property": ["Our DFT code, r²SCAN single point with Bader charges (14 atoms, 288 k-points): 21 s on 16 vCPUs (Intel Xeon)."]}}